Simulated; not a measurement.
{"material": "Pm-3m LaAlO₃(110) on Ia-3 Dy₂O₃(110)", "family": "junctions of semiconductors and insulators", "design": {"substrate": "Dy2O3", "film": "LaAlO3 Pm-3m", "fit": 1}, "method": "One abrupt interface between two stoichiometric slabs in vacuum, at 0 K, with the film strained to the substrate. Indices are on the axes of each space group's standard setting. Each crystal was relaxed beforehand in r²SCAN+rVV10 in VASP. The learned potential PET-MAD ranked its faces and endings, and with D3 chose the arrangement, and but for magnetic metals and some other magnets set the film's thinning and inner displacements and each slab's far face, which DFT holds as they are. r²SCAN+rVV10 in our DFT code (PAW, 480 eV, dipole correction) relaxed up to 6 Å on each side of the interface, and the same atoms of each slab alone, for up to three pairs of endings. The values are those of the pair with the highest work of separation less the cost of its two cuts, which is the potential's less what the bare slabs gain in DFT. Band edges are those of the unstrained bulk crystals in HSE06, plus any spin–orbit shift from r²SCAN in VASP, lined up by the atoms' potentials in each slab's middle, and followed to the interface along any field there.", "check_against_measurements": {"summary": "The valence offsets were compared with published measurements on 103 pairs, whatever face was measured, and the conduction offsets on 40, many of them derived from measured gaps. They were 0.91 and 0.93 eV off (root mean square). Half of the valence offsets were within 0.38 eV, but 19 missed by over 1 eV, and the worst by 3.9 eV. Sorted afterwards, those with a face that is said to be made neutral by a partly filled plane, or with a warning of a field, did no better than predicting no change, and those with a gap of over 6 eV were about 1.2 eV off. The work and the dipole are unchecked. About a fifth of the library was added after this comparison: most of its magnets, ordered alloys and semimetals, every crystal of over 24 atoms, and those with Pr, Nd or a noble gas.", "properties": {"valence offset": {"bar": "missed, with a mean error in a change of 0.92 eV, against a bar of 0.35 and 1.76 for predicting no change", "least_change_taken_as_resolved": "0.95 eV"}, "conduction offset": {"bar": "missed, with a mean error in a change of 0.70 eV, against a bar of 0.35 and 1.42 for predicting no change", "least_change_taken_as_resolved": "0.95 eV"}}}, "known_limit": "Where our DFT code holds a lanthanide's 4f shell in the core, it uses pslibrary's PAW files with an added f projector. That projector was set by agreement with VASP, so a repeat in VASP isn't wholly independent.", "warnings": ["The 4f electrons of Dy are held in the core, as for a trivalent atom, by pslibrary's PAW files with an added f projector that was set by agreement with VASP.", "Only those faces of Dy₂O₃ that have small cells were tried, so it may have one of lower energy.", "Nothing tests how far the two crystals would react in time, or whether this interface could be grown. Other faces, endings or oxygen contents can give very different values."], "caution": "Some of these results are doubtful; see the notes after them.", "substrate": {"formula": "Dy2O3", "space_group": "Ia-3", "lattice_lengths_A": [10.57, 10.57, 10.57], "face": "(110)", "cells_in_the_ending": 1, "outer_planes_before_relaxing": "DyO₃, Dy₃O₂ at 0.4 Å, O at 0.6 Å, Dy₃O₃ at 2.1 Å", "on_the_relaxed_bare_face": "each element's outermost atom lies at a depth of 0.0 Å for O and 0.2 Å for Dy", "hse06_gap_eV": 5.49, "r2scan_rvv10_gap_without_spin_orbit_coupling_eV": 4.43, "spin_orbit_coupling_included": true, "bare_ionisation_energy_eV": 6.06, "bare_electron_affinity_eV": 0.57}, "film": {"formula": "LaAlO3", "space_group": "Pm-3m", "lattice_lengths_A": [3.775, 3.775, 3.775], "face": "(110)", "cells_in_the_ending": 1, "outer_planes_before_relaxing": "O, LaAlO at 1.3 Å, O₂ at 2.7 Å (the cut goes through a plane of O₂, and leaves it partly filled, with O)", "on_the_relaxed_bare_face": "each element's outermost atom lies at a depth of 0.0 Å for O, 0.9 Å for La and 1.1 Å for Al", "note": "The lattice lengths are the unstrained crystal's, and the bare levels the strained film's.", "hse06_gap_eV": 4.87, "r2scan_rvv10_gap_without_spin_orbit_coupling_eV": 4.0, "spin_orbit_coupling_included": true, "bare_ionisation_energy_eV": 7.46, "bare_electron_affinity_eV": 2.59}, "fit": "4 cells of LaAlO₃(110) on 1 of Dy₂O₃(110), with [1-1-2] along [1-1-1], in 79.0 Å² and 240 atoms; the film is strained by −1.0% and −1.0% in the plane and +0.6% along its normal", "values": {"valence_offset_eV": -0.25, "conduction_offset_eV": -0.87, "work_of_separation_J_per_m2": 1.67, "shortest_distance_across_A": 2.2, "interface_dipole_eV": 1.14, "alignment": "staggered (type II), with the lower conduction edge in LaAlO₃ and the higher valence edge in Dy₂O₃"}, "standard_errors": {}, "definitions": {"valence_offset_eV": "The film's valence edge less the substrate's.", "conduction_offset_eV": "The film's conduction edge less the substrate's.", "work_of_separation_J_per_m2": "The energy to part the interface into two relaxed slabs, with the film still strained.", "shortest_distance_across_A": "The shortest distance between an atom of the substrate and one of the film.", "interface_dipole_eV": "How far joining raises the film's levels against the substrate's, from where a common vacuum level puts them."}, "search": ["the learned potential PET-MAD, with D3's dispersion, relaxed 32 placings of 2 pairs of endings, and has a work of separation of 1.76 J/m² for this one", "Dy₂O₃ ends, before relaxing and in one cell of its face, in DyO₃, Dy₃O₂ at 0.4 Å, O at 0.6 Å, Dy₃O₃ at 2.1 Å", "LaAlO₃ ends, before relaxing and in one cell of its face, in O, LaAlO at 1.3 Å, O₂ at 2.7 Å (the cut goes through a plane of O₂, and leaves it partly filled, with O)", "the potential has no spin, and was given Y in place of Dy"], "other_endings": ["in the same DFT with Dy₂O₃ ending in Dy₃O₃, DyO₃ at 0.4 Å, DyO₃ at 1.9 Å, Dy₃O₂ at 2.2 Å, which ranks 0.06 J/m² behind: valence offset −0.33 eV, conduction offset −0.96 eV, dipole +1.26 eV and work of separation 1.61 J/m², with a bare ionisation energy of 5.86 eV for Dy₂O₃ and O–Dy nearest across (its joined cell's furthest atom, of O, moved 0.43 Å)"], "bonding": "shortest distance across 2.20 Å (O–Dy, the film's atom first); contacts within 1.17 times their covalent radii and 0.7 Å of both atoms' shortest: O–Dy 5.1 per nm² at 2.20–2.25 Å, La–O 3.8 per nm² at 2.41–2.45 Å", "structure": {"cell_A": [[9.154, 0.0, 0.0], [-3.051, 8.63, 0.0], [0.0, 0.0, 50.4]], "symbols": "Dy O O O Dy Dy O O O Dy O Dy O O Dy Dy O O Dy O Dy O O O Dy Dy O O O Dy O Dy O O Dy Dy O O Dy O Dy O O O Dy Dy O O O Dy O Dy O O Dy Dy O O Dy O Dy O O O Dy Dy O O O Dy O Dy O O Dy Dy O O Dy O Dy O O O Dy Dy O O O Dy O Dy O O Dy Dy O O Dy O O La Al O O O La Al O O O La Al O O O La Al O O O La Al O O O La Al O O O La Al O O O La Al O O O La Al O O O La Al O O O La Al O O O La Al O O O La Al O O O La Al O O O La Al O O O La Al O O O La Al O O O La Al O O O La Al O O O La Al O O O La Al O O O La Al O O O La Al O O O La Al O O O La Al O O O La Al O O O La Al O O O La Al O O", "substrate_atoms": 100, "positions_from_the_learned_potential_A": [[1.73, 5.12, 6.62], [5.41, 7.99, 6.58], [5.15, 0.82, 6.57], [3.92, 5.13, 6.66], [4.37, 2.92, 6.82], [-1.75, 7.25, 6.84], [6.48, 3.27, 6.97], [2.04, 3.06, 6.91], [-0.43, 5.51, 6.78], [7.3, 1.18, 7.0], [-0.76, 8.54, 8.2], [4.39, 6.59, 8.2], [2.03, 6.39, 8.33], [-0.49, 2.27, 8.49], [-1.5, 4.28, 8.45], [1.5, 8.61, 8.52], [6.59, 6.32, 8.61], [4.01, 2.17, 8.85], [1.68, 2.01, 8.81], [6.78, 0.09, 8.86], [-1.33, 7.39, 10.22], [6.59, 3.24, 10.27], [4.06, 5.6, 10.25], [-0.47, 5.25, 10.35], [1.72, 5.67, 10.45], [7.81, 1.36, 10.43], [2.05, 3.47, 10.52], [0.83, 7.83, 10.59], [0.85, 0.79, 10.61], [4.39, 3.39, 10.67], [3.9, 8.62, 11.98], [7.43, 4.45, 12.06], [-2.32, 6.71, 12.07], [3.78, 1.84, 12.21], [4.58, 6.47, 12.3], [1.53, 2.16, 12.3], [-0.73, 2.48, 12.39], [2.32, 6.24, 12.53], [1.72, 8.49, 12.54], [5.25, 4.32, 12.62], [7.82, 0.94, 13.93], [2.2, 3.51, 14.01], [-0.85, 5.11, 14.02], [1.0, 0.86, 14.09], [-1.72, 7.27, 14.17], [4.38, 2.96, 14.17], [0.47, 7.7, 14.25], [5.11, 7.37, 14.33], [5.63, 1.09, 14.34], [1.33, 5.53, 14.41], [5.38, 4.23, 15.72], [1.33, 2.3, 15.8], [8.16, 2.11, 15.81], [2.58, 6.61, 15.95], [4.58, 0.0, 16.04], [-1.53, 4.32, 16.04], [3.53, 2.02, 16.13], [-2.05, 6.52, 16.27], [4.77, 6.33, 16.28], [0.73, 4.4, 16.36], [4.77, 3.1, 17.67], [0.47, 7.54, 17.74], [1.0, 1.26, 17.75], [5.63, 0.93, 17.83], [7.82, 1.36, 17.91], [1.72, 5.67, 17.91], [5.11, 7.77, 17.98], [6.95, 3.52, 18.06], [3.9, 5.12, 18.07], [-1.72, 7.69, 18.15], [0.84, 4.32, 19.45], [4.38, 0.15, 19.55], [3.79, 2.4, 19.55], [6.83, 6.15, 19.7], [1.53, 2.17, 19.75], [4.59, 6.47, 19.79], [2.34, 6.81, 19.86], [8.42, 1.91, 20.02], [-1.33, 4.17, 19.99], [2.18, 0.0, 20.11], [1.75, 5.29, 21.43], [5.24, 7.8, 21.56], [5.23, 0.83, 21.53], [4.07, 5.17, 21.56], [4.38, 2.97, 21.7], [-1.72, 7.27, 21.72], [6.56, 3.39, 21.73], [2.1, 3.08, 21.75], [-0.47, 5.4, 21.81], [7.45, 1.2, 21.95], [-0.71, 8.56, 23.14], [4.34, 6.64, 23.31], [2.09, 6.46, 23.24], [-0.41, 2.37, 23.25], [-1.47, 4.28, 23.37], [1.5, 8.55, 23.46], [6.57, 6.22, 23.71], [3.97, 2.3, 23.91], [1.69, 1.93, 23.53], [6.84, 0.12, 23.94], [4.75, 6.79, 43.83], [6.82, 6.48, 42.84], [3.89, 5.57, 42.75], [5.24, 4.24, 42.94], [3.02, 4.33, 41.58], [4.51, 6.44, 41.3], [5.32, 4.35, 40.08], [5.33, 7.61, 40.11], [-2.29, 6.54, 40.11], [4.6, 6.57, 38.71], [3.06, 4.4, 38.8], [3.8, 2.21, 37.43], [3.8, 5.45, 37.43], [5.33, 4.37, 37.43], [3.04, 4.37, 36.08], [4.57, 6.53, 36.08], [5.33, 4.37, 34.74], [2.28, 3.29, 34.74], [3.8, 2.21, 34.74], [4.57, 6.53, 33.4], [3.04, 4.37, 33.4], [3.8, 2.21, 32.05], [3.8, 5.45, 32.05], [5.33, 4.37, 32.05], [3.08, 4.41, 30.65], [4.57, 6.58, 30.77], [5.33, 4.36, 29.4], [2.31, 3.26, 29.37], [3.8, 2.2, 29.46], [4.5, 6.4, 28.2], [3.07, 4.18, 27.82], [3.86, 2.22, 26.31], [3.86, 5.51, 26.83], [5.35, 4.3, 26.53], [4.51, 6.57, 25.55], [-1.35, 4.63, 43.83], [0.72, 4.32, 42.84], [6.94, 3.41, 42.75], [8.29, 2.08, 42.94], [6.07, 2.18, 41.58], [7.56, 4.29, 41.3], [8.37, 2.2, 40.08], [-0.77, 5.45, 40.11], [0.76, 4.38, 40.11], [-1.51, 4.41, 38.71], [6.12, 2.24, 38.8], [6.86, 0.05, 37.43], [6.86, 3.29, 37.43], [-0.77, 2.21, 37.43], [6.09, 2.21, 36.08], [-1.54, 4.37, 36.08], [-0.77, 2.21, 34.74], [5.33, 1.13, 34.74], [6.86, 0.05, 34.74], [-1.54, 4.37, 33.4], [6.09, 2.21, 33.4], [6.86, 0.05, 32.05], [6.86, 3.29, 32.05], [-0.77, 2.21, 32.05], [6.13, 2.25, 30.65], [-1.46, 4.39, 30.78], [8.35, 2.17, 29.44], [5.31, 1.13, 29.33], [6.87, 0.08, 29.36], [7.59, 4.22, 28.22], [5.97, 2.13, 27.81], [6.85, 0.04, 26.35], [6.95, 3.36, 26.81], [8.29, 2.06, 26.65], [-1.31, 4.45, 25.59], [4.75, 0.32, 43.83], [6.82, 0.01, 42.84], [0.84, 7.73, 42.75], [2.19, 6.4, 42.94], [-0.03, 6.49, 41.58], [1.46, 8.6, 41.3], [2.26, 6.51, 40.08], [5.33, 1.13, 40.11], [6.86, 0.07, 40.11], [4.6, 0.09, 38.71], [0.01, 6.55, 38.8], [0.75, 4.37, 37.43], [0.75, 7.6, 37.43], [2.28, 6.53, 37.43], [-0.01, 6.53, 36.08], [4.57, 0.05, 36.08], [2.28, 6.53, 34.74], [-0.77, 5.45, 34.74], [0.75, 4.37, 34.74], [4.57, 0.05, 33.4], [-0.01, 6.53, 33.4], [0.75, 4.37, 32.05], [0.75, 7.6, 32.05], [2.28, 6.53, 32.05], [0.03, 6.57, 30.65], [4.63, 0.09, 30.79], [2.31, 6.57, 29.46], [-0.81, 5.46, 29.36], [0.81, 4.44, 29.32], [1.38, 8.57, 28.24], [-0.22, 6.46, 27.81], [0.75, 4.35, 26.82], [0.76, 7.68, 26.85], [2.14, 6.35, 26.75], [4.63, 0.09, 25.65], [1.7, 2.47, 43.83], [3.77, 2.17, 42.84], [0.84, 1.25, 42.75], [-0.86, 8.55, 42.94], [9.12, 0.02, 41.58], [1.46, 2.13, 41.3], [2.26, 0.04, 40.08], [2.28, 3.29, 40.11], [3.81, 2.22, 40.11], [1.55, 2.25, 38.71], [0.01, 0.08, 38.8], [-2.3, 6.53, 37.43], [0.75, 1.13, 37.43], [2.28, 0.05, 37.43], [-0.01, 0.05, 36.08], [1.52, 2.21, 36.08], [2.28, 0.05, 34.74], [5.33, 7.6, 34.74], [-2.3, 6.53, 34.74], [1.52, 2.21, 33.4], [-0.01, 0.05, 33.4], [-2.3, 6.53, 32.05], [0.75, 1.13, 32.05], [2.28, 0.05, 32.05], [0.01, 0.1, 30.65], [1.52, 2.28, 30.79], [2.25, 0.03, 29.41], [5.34, 7.59, 29.31], [6.84, 6.51, 29.49], [1.41, 2.12, 28.23], [6.06, 8.53, 27.82], [6.81, 6.51, 26.07], [0.81, 1.22, 26.83], [-0.87, 8.63, 26.52], [1.58, 2.45, 25.66]], "relaxed_positions_A": [[1.73, 5.12, 6.62], [5.41, 7.99, 6.58], [5.15, 0.82, 6.57], [3.92, 5.13, 6.66], [4.37, 2.92, 6.82], [-1.75, 7.25, 6.84], [6.48, 3.27, 6.97], [2.04, 3.06, 6.91], [-0.43, 5.51, 6.78], [7.3, 1.18, 7.0], [-0.76, 8.54, 8.2], [4.39, 6.59, 8.2], [2.03, 6.39, 8.33], [-0.49, 2.27, 8.49], [-1.5, 4.28, 8.45], [1.5, 8.61, 8.52], [6.59, 6.32, 8.61], [4.01, 2.17, 8.85], [1.68, 2.01, 8.81], [6.78, 0.09, 8.86], [-1.33, 7.39, 10.22], [6.59, 3.24, 10.27], [4.06, 5.6, 10.25], [-0.47, 5.25, 10.35], [1.72, 5.67, 10.45], [7.81, 1.36, 10.43], [2.05, 3.47, 10.52], [0.83, 7.83, 10.59], [0.85, 0.79, 10.61], [4.39, 3.39, 10.67], [3.9, 8.62, 11.98], [7.43, 4.45, 12.06], [-2.32, 6.71, 12.07], [3.78, 1.84, 12.21], [4.58, 6.47, 12.3], [1.53, 2.16, 12.3], [-0.73, 2.48, 12.39], [2.32, 6.24, 12.53], [1.72, 8.49, 12.54], [5.25, 4.32, 12.62], [7.82, 0.94, 13.93], [2.2, 3.51, 14.01], [-0.85, 5.11, 14.02], [1.0, 0.86, 14.09], [-1.72, 7.27, 14.17], [4.38, 2.96, 14.17], [0.47, 7.7, 14.25], [5.11, 7.37, 14.33], [5.63, 1.09, 14.34], [1.33, 5.53, 14.41], [5.38, 4.23, 15.72], [1.33, 2.3, 15.8], [8.16, 2.11, 15.81], [2.58, 6.61, 15.95], [4.58, 0.0, 16.04], [-1.53, 4.32, 16.04], [3.53, 2.02, 16.13], [-2.05, 6.52, 16.27], [4.77, 6.33, 16.28], [0.73, 4.4, 16.36], [4.77, 3.1, 17.67], [0.47, 7.54, 17.74], [1.0, 1.26, 17.75], [5.63, 0.93, 17.83], [7.82, 1.36, 17.91], [1.72, 5.67, 17.91], [5.11, 7.77, 17.98], [6.95, 3.52, 18.06], [3.9, 5.12, 18.07], [-1.72, 7.69, 18.15], [0.84, 4.31, 19.44], [4.38, 0.15, 19.54], [3.79, 2.4, 19.55], [6.84, 6.16, 19.7], [1.53, 2.16, 19.75], [4.59, 6.47, 19.78], [2.34, 6.81, 19.85], [8.42, 1.91, 20.01], [-1.32, 4.17, 19.98], [2.18, 0.0, 20.1], [1.77, 5.29, 21.4], [5.25, 7.81, 21.55], [5.25, 0.84, 21.51], [4.08, 5.17, 21.56], [4.38, 2.97, 21.69], [-1.72, 7.27, 21.7], [6.57, 3.39, 21.72], [2.11, 3.09, 21.74], [-0.46, 5.4, 21.8], [7.45, 1.21, 21.94], [-0.69, 8.59, 23.09], [4.35, 6.66, 23.29], [2.1, 6.49, 23.19], [-0.39, 2.38, 23.21], [-1.46, 4.29, 23.34], [1.51, 8.57, 23.43], [6.58, 6.24, 23.69], [3.97, 2.3, 23.88], [1.7, 1.93, 23.51], [6.85, 0.13, 23.92], [4.73, 6.77, 43.83], [6.8, 6.46, 42.85], [3.87, 5.55, 42.75], [5.22, 4.22, 42.95], [3.0, 4.31, 41.58], [4.49, 6.42, 41.3], [5.3, 4.33, 40.09], [5.31, 7.59, 40.12], [-2.31, 6.52, 40.11], [4.58, 6.55, 38.71], [3.04, 4.38, 38.81], [3.78, 2.19, 37.43], [3.78, 5.43, 37.43], [5.31, 4.35, 37.43], [3.02, 4.35, 36.09], [4.55, 6.51, 36.09], [5.31, 4.35, 34.74], [2.26, 3.27, 34.74], [3.78, 2.19, 34.74], [4.55, 6.51, 33.4], [3.02, 4.35, 33.4], [3.78, 2.19, 32.06], [3.78, 5.43, 32.06], [5.31, 4.35, 32.06], [3.06, 4.4, 30.65], [4.54, 6.57, 30.77], [5.31, 4.34, 29.38], [2.29, 3.24, 29.37], [3.78, 2.18, 29.45], [4.48, 6.39, 28.18], [3.06, 4.17, 27.81], [3.84, 2.21, 26.3], [3.84, 5.5, 26.81], [5.33, 4.28, 26.51], [4.5, 6.56, 25.53], [-1.37, 4.61, 43.83], [0.7, 4.3, 42.85], [6.92, 3.39, 42.75], [8.27, 2.06, 42.95], [6.05, 2.15, 41.58], [7.54, 4.27, 41.3], [8.35, 2.18, 40.09], [-0.79, 5.43, 40.12], [0.74, 4.36, 40.11], [-1.53, 4.39, 38.71], [6.1, 2.22, 38.81], [6.84, 0.03, 37.43], [6.84, 3.27, 37.43], [-0.79, 2.19, 37.43], [6.07, 2.19, 36.09], [-1.56, 4.35, 36.09], [-0.79, 2.19, 34.74], [5.31, 1.11, 34.74], [6.84, 0.03, 34.74], [-1.56, 4.35, 33.4], [6.07, 2.19, 33.4], [6.84, 0.03, 32.06], [6.84, 3.27, 32.06], [-0.79, 2.19, 32.06], [6.11, 2.24, 30.63], [-1.48, 4.37, 30.78], [8.33, 2.14, 29.43], [5.29, 1.11, 29.32], [6.85, 0.07, 29.33], [7.57, 4.21, 28.2], [5.95, 2.11, 27.79], [6.84, 0.03, 26.37], [6.93, 3.36, 26.79], [8.27, 2.04, 26.64], [-1.32, 4.44, 25.58], [4.73, 0.3, 43.83], [6.8, -0.01, 42.85], [0.82, 7.71, 42.75], [2.17, 6.38, 42.95], [-0.05, 6.47, 41.58], [1.44, 8.58, 41.3], [2.24, 6.49, 40.09], [5.31, 1.11, 40.12], [6.84, 0.05, 40.11], [4.58, 0.07, 38.71], [-0.01, 6.53, 38.81], [0.73, 4.35, 37.43], [0.73, 7.58, 37.43], [2.26, 6.51, 37.43], [-0.03, 6.51, 36.09], [4.55, 0.03, 36.09], [2.26, 6.51, 34.74], [-0.79, 5.43, 34.74], [0.73, 4.35, 34.74], [4.55, 0.03, 33.4], [-0.03, 6.51, 33.4], [0.73, 4.35, 32.06], [0.73, 7.58, 32.06], [2.26, 6.51, 32.06], [0.01, 6.56, 30.64], [4.61, 0.07, 30.78], [2.29, 6.55, 29.44], [-0.83, 5.45, 29.35], [0.79, 4.43, 29.31], [1.37, 8.56, 28.22], [-0.24, 6.46, 27.8], [0.73, 4.33, 26.83], [0.74, 7.66, 26.83], [2.12, 6.33, 26.73], [4.62, 0.08, 25.63], [1.68, 2.45, 43.83], [3.75, 2.15, 42.85], [0.82, 1.23, 42.75], [-0.88, 8.53, 42.95], [9.1, -0.0, 41.58], [1.44, 2.11, 41.3], [2.24, 0.02, 40.09], [2.26, 3.27, 40.12], [3.79, 2.2, 40.11], [1.53, 2.23, 38.71], [-0.01, 0.06, 38.81], [-2.32, 6.51, 37.43], [0.73, 1.11, 37.43], [2.26, 0.03, 37.43], [-0.03, 0.03, 36.09], [1.5, 2.19, 36.09], [2.26, 0.03, 34.74], [5.31, 7.58, 34.74], [-2.32, 6.51, 34.74], [1.5, 2.19, 33.4], [-0.03, 0.03, 33.4], [-2.32, 6.51, 32.06], [0.73, 1.11, 32.06], [2.26, 0.03, 32.06], [-0.01, 0.08, 30.64], [1.5, 2.26, 30.78], [2.23, 0.01, 29.38], [5.32, 7.57, 29.3], [6.81, 6.49, 29.48], [1.4, 2.1, 28.21], [6.05, 8.51, 27.8], [6.8, 6.5, 26.07], [0.8, 1.21, 26.8], [-0.89, 8.61, 26.47], [1.57, 2.45, 25.64]], "largest_force_eV_per_A": 0.045}, "notes_on_the_results": {"warnings": ["LaAlO₃'s bare levels, and so the dipole, are those of its partly filled plane, and may be far from a real surface's. So may the line-up, where the crystals hardly bond."]}, "run_times": ["structure search with the learned potential PET-MAD and D3 (240 atoms): 691 s on 16 vCPUs (AMD EPYC).", "r²SCAN+rVV10 potentials and edges of a bulk crystal in our DFT code, 2 runs (5 to 40 atoms): 4 to 9 s each on 16 vCPUs (AMD EPYC).", "HSE06 band edges of a bulk crystal in our DFT code (40 atoms): 116 s on 60 vCPUs (AMD EPYC).", "HSE06 band edges of a bulk crystal in our DFT code (5 atoms): 5 s on 16 vCPUs (AMD EPYC).", "r²SCAN+rVV10 relaxation of a slab in our DFT code, 5 runs (100 to 240 atoms): 52 to 541 s each on 16 vCPUs (AMD EPYC).", "r²SCAN+rVV10 single point of a slab in our DFT code, 2 runs (240 atoms): 332 to 451 s each on 60 vCPUs (Intel Xeon).", "r²SCAN+rVV10 single point of a slab in our DFT code, 3 runs (100 to 140 atoms): 78 to 137 s each on 16 vCPUs (AMD EPYC)."]}